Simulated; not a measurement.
{"formula": "MgH4S2I2", "space_group": "Cmm2", "property": "orbital make-up of the electronic states", "method": {"name": "r²SCAN+rVV10, with Löwdin's projections of the states", "program": "our DFT code", "known_error": "In our tests on 61 crystals, our DFT code and VASP agreed within 0.05 eV on a centre and 1 point on a share nine times in ten, but another choice of orbitals often changes a share by 10 to 60% of itself, and typically moves a centre by 0.1 eV, or by 0.3 for an early metal's d and 0.7 for a metal's p."}, "notes": ["Our DFT code projects the states on free atoms' orbitals, made orthogonal by Löwdin's method, and our own script averages over energy, so counts and shares are approximate.", "A shell's centre is the mean energy of the middle 80% of its filled states, over all its element's atoms, and its marks are the means around their 10% and 90% points. Its count includes its share of the bonds, so a formally empty shell has one too.", "Energies are from the valence-band top, and states are counted down to −12 eV, or −17 for S 3p and I 5p. A shell may have gaps between its marks, so its centre is a mean and needn't be a level. Weight in a distant band can pull a mark far out, and the centre too.", "The shares of the highest filled and the lowest empty state are means over any states that are degenerate with them. Those within 0.3 eV can differ, since a flatter band nearby can outweigh that state.", "The rest of the states lies in shells that aren't named, such as most elements' outer s, or in no orbital, as between the atoms. Most metals' empty p shells aren't projected on, so their neighbours' counts and shares take in part of that weight.", "These states are calculated without spin–orbit coupling, which would split I 5p.", "The remaining notes are on the crystal's structure and ground state.", "The gap in r²SCAN+rVV10 is typically 20 to 30% too narrow, by our tests.", "With spin–orbit coupling a gap in r²SCAN+rVV10 is usually too narrow, so it needn't be nearer the real one than the gap without."], "values": {"filled_shells": {"H 1s": {"electrons_per_atom": 0.6, "centre_eV": -5.71, "lower_mark_eV": -6.2, "upper_mark_eV": -3.9}, "S 3p": {"electrons_per_atom": 4.5, "centre_eV": null, "lower_mark_eV": null, "upper_mark_eV": -1.0}, "I 5p": {"electrons_per_atom": 5.7, "centre_eV": -1.16, "lower_mark_eV": -2.7, "upper_mark_eV": -0.4}}, "shares_within_0.3_eV_of_the_valence_band_top_percent": {"I 5p": 82, "S 3p": 17, "the rest": 1}, "shares_within_0.3_eV_of_the_conduction_band_bottom_percent": {"H 1s": 34, "S 3p": 29, "I 5p": 3, "the rest": 35}, "shares_of_the_highest_filled_state_percent": {"I 5p": 72, "S 3p": 27}, "shares_of_the_lowest_empty_state_percent": {"H 1s": 36, "S 3p": 31, "I 5p": 2, "the rest": 31}}, "structure": {"cell": {"a": 9.049, "b": 10.057, "c": 4.113}, "sites": [["Mg", "2a", 0, 0, 0], ["H", "8f", 0.1732, 0.4024, 0.1466], ["S", "4d", 0.2891, 0, 0.9356], ["I", "4e", 0, 0.2041, 0.4909]], "relaxed_in": "r²SCAN+rVV10", "starting_structure": "a guess, made by putting other elements into another crystal's structure, and relaxing or resizing it with learned potentials"}, "ground_state": {"method": "r²SCAN+rVV10", "program": "our DFT code", "energy_above_hull_meV_per_atom": 0, "magnetic_order": "none"}, "notes_on_the_results": {"notes": ["Part of S 3p lies far down, among the s bands, which pull its lower mark down to −6.1 eV, and can pull its centre too, which comes out at −3.69 eV, so neither is given as a value.", "The remaining notes are on the crystal's structure and ground state.", "The crystal's relaxation began in space group P1 with 9 atoms in the primitive cell, and ended within 0.03 Å of the higher symmetry of space group Cmm2."]}, "run_times": {"this_property": ["Our DFT code, r²SCAN+rVV10 single point with density of states (9 atoms, 96 k-points, 1,134-point k-mesh for the density of states): 86 s on 16 vCPUs (Intel Xeon)."]}}